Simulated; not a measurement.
{"formula": "RaAl2O(BO3)2", "space_group": "R32", "property": "Bader charges", "method": {"name": "r²SCAN, with Bader's analysis of the density", "program": "our DFT code", "known_error": "In our tests on over 100 crystals, our DFT code's and VASP's mean charges of an element differed by 0.01 e in the median, and by about 0.3 e at most, in perchlorates, where our DFT code's match a calculation with all the electrons."}, "notes": ["A Bader charge is not an oxidation state: in a salt it's usually smaller, and in an alloy it also counts how the atoms share the space.", "Our own script averages the atoms' charges, and gives any maximum of the density on a bond between two like atoms of a non-metal or metalloid to those atoms.", "The values leave out spin–orbit coupling.", "The remaining notes are on the crystal's structure and ground state.", "Nearly all the compounds of Ra from which the hull is built are copies of like elements' compounds, so a missing competing phase is likelier than usual.", "The gap in r²SCAN is typically 20 to 30% too narrow, by our tests."], "values": {"mean_charges_e": {"Ra": 1.71, "Al": 2.59, "B": 2.43, "O": -1.68}, "mean_basin_volumes_Å3": {"Ra": 27.5, "Al": 3.5, "B": 1.6, "O": 18.4}}, "structure": {"cell": {"a": 5.085, "c": 24.613}, "sites": [["Ra", "3a", 0, 0, 0], ["Al", "6c", 0, 0, 0.4317], ["B", "6c", 0, 0, 0.2628], ["O", "3b", 0, 0, 0.5], ["O", "18f", 0.0256, 0.5481, 0.9326]], "relaxed_in": "r²SCAN", "starting_structure": "a guess, made by putting other elements into another crystal's structure, with its cell estimated from like compounds, by learned potentials and a fit to DFT's volumes"}, "ground_state": {"method": "r²SCAN", "program": "our DFT code", "energy_above_hull_meV_per_atom": 16, "magnetic_order": "none"}, "notes_on_the_results": {"notes": ["The basins leave out 9% of the cell, where the density is under 0.001 electrons per bohr³."]}, "run_times": {"this_property": ["Our DFT code, r²SCAN single point with Bader charges (12 atoms, 242 k-points): 29 s on 4 vCPUs (Intel Xeon)."]}}